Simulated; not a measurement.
{"material": "Pm-3m CuAu₃(110) on Fm-3m SrF₂(110)", "family": "metals on semiconductors and insulators", "design": {"substrate": "SrF2", "film": "CuAu3", "fit": 1}, "method": "One abrupt interface between two stoichiometric slabs in vacuum, at 0 K, with the film strained to the substrate. Indices are on the axes of each space group's standard setting. Each crystal was relaxed beforehand in r²SCAN+rVV10 in VASP. The learned potential PET-MAD ranked its faces and endings, and with D3 chose the arrangement, and but for magnetic metals and some other magnets set the film's thinning and inner displacements and each slab's far face, which DFT holds as they are. r²SCAN+rVV10 in our DFT code (PAW, 480 eV, dipole correction) relaxed up to 6 Å on each side of the interface, and the same atoms of each slab alone, for up to three pairs of endings. The values are those of the pair with the highest work of separation less the cost of its two cuts, which is the potential's less what the bare slabs gain in DFT. Band edges are those of the unstrained bulk crystals in HSE06, plus any spin–orbit shift from r²SCAN in VASP, lined up by the atoms' potentials in each slab's middle, and followed to the interface along any field there.", "check_against_measurements": {"summary": "The barriers were compared with published measurements on 249 pairs, whatever face was measured and with a pair's two barriers related by its measured gap, and were 0.45 eV off for electrons and 0.53 for holes (root mean square), with the largest misses on wide gaps. Their differences between two substrates under one metal beat predicting none, though for electrons only narrowly without the gaps of over 5 eV, but those between two metals on one substrate didn't: they were 0.44 eV off against 0.38, though 70% of those measured at 0.2 eV or more had the right sign. The works were compared with those of 62 pairs, mostly from liquid drops on ceramics or glass and then raised by 28% (the median by which the solid metals' calculated surface energies exceed their liquids' measured surface tensions), and were 0.76 J/m² too high on average, most of all on nitrides, SiC and diamond, and their differences were worse than predicting none (1.04 against 0.54 J/m²). The dipole is unchecked. Where two metals' barriers were calculated to differ by 0.65 eV or more, the measured difference was typically a third of that, so a ranking of metals is the calculation's, and may not hold in real contacts. The 25 electron barriers that were calculated at 0.6 eV or less, with 1.5 eV or more for holes, were 0.5 eV too low on average. About a fifth of the library was added after this comparison: most of its magnets, ordered alloys and semimetals, every crystal of over 24 atoms, and those with Pr, Nd or a noble gas. Eleven electron barriers with those metals, seven of them Cr's, were then 0.77 eV off, or 0.43 without Cr on BN, which was 2.2 eV too low. Three more were stopped unfinished.", "properties": {"electron barrier": {"bar": "missed, with an error in a change of substrate of 0.63 eV, against a bar of 0.40 and 1.31 for predicting no change", "least_change_taken_as_resolved": "0.65 eV"}, "hole barrier": {"bar": "missed, with an error in a change of substrate of 0.80 eV, against a bar of 0.40 and 1.71 for predicting no change", "least_change_taken_as_resolved": "0.8 eV"}}, "failed": {"a barrier's change between two metals on one substrate": "an error of 0.44 eV, against a bar of 0.40 and 0.38 for predicting no change", "work of separation": "an error in a change of 1.04 J/m², against a bar of 0.45 and 0.54 for predicting no change"}}, "known_limit": "Against measurements of liquid metals on crystals with a gap, this method's works of separation did worse than predicting no change. They are those of ideal, clean faces, and can be many times the measured ones, above all on diamond, SiC and nitrides. Our DFT code often warns that a k-mesh, which is shifted off Γ, lacks the crystal's symmetry. For 107 bulk crystals with that warning, the HSE06 gaps were within 0.1 eV of VASP's. Its effect on the slabs is untested.", "warnings": ["Nothing tests how far the two crystals would react in time, or whether this interface could be grown. Other faces, endings or oxygen contents can give very different values."], "substrate": {"formula": "SrF2", "space_group": "Fm-3m", "lattice_lengths_A": [5.774, 5.774, 5.774], "face": "(110)", "cells_in_the_ending": 1, "outer_planes_before_relaxing": "SrF₂, SrF₂ at 2.0 Å", "on_the_relaxed_bare_face": "each element's outermost atom lies at a depth of 0.0 Å for F and 0.1 Å for Sr", "hse06_gap_eV": 9.07, "r2scan_rvv10_gap_without_spin_orbit_coupling_eV": 7.5, "spin_orbit_coupling_included": true, "bare_ionisation_energy_eV": 8.59, "bare_electron_affinity_eV": -0.48}, "film": {"formula": "CuAu3", "space_group": "Pm-3m", "lattice_lengths_A": [3.999, 3.999, 3.999], "face": "(110)", "cells_in_the_ending": 1, "outer_planes_before_relaxing": "CuAu, Au₂ at 1.4 Å, CuAu at 2.8 Å", "on_the_relaxed_bare_face": "each element's outermost atom lies at a depth of 0.0 Å for Au and 0.1 Å for Cu", "note": "The lattice lengths are the unstrained crystal's, and the bare levels the strained film's.", "bare_work_function_eV": 4.68}, "fit": "1 cell of CuAu₃(110) on 1 of SrF₂(110), with [001] along [1-10], in 23.6 Å² and 47 atoms; the film is strained by +2.1% and +2.1% in the plane and −1.8% along its normal", "values": {"electron_barrier_eV": 3.22, "hole_barrier_eV": 5.85, "work_of_separation_J_per_m2": 0.86, "shortest_distance_across_A": 2.09, "interface_dipole_eV": 1.94}, "standard_errors": {}, "definitions": {"electron_barrier_eV": "The substrate's conduction edge less the Fermi level.", "hole_barrier_eV": "The Fermi level less the substrate's valence edge.", "work_of_separation_J_per_m2": "The energy to part the interface into two relaxed slabs, with the film still strained.", "shortest_distance_across_A": "The shortest distance between an atom of the substrate and one of the film.", "interface_dipole_eV": "How far joining raises the film's levels against the substrate's, from where a common vacuum level puts them."}, "search": ["the learned potential PET-MAD, with D3's dispersion, relaxed 30 placings of 3 pairs of endings, and has a work of separation of 0.92 J/m² for this one", "SrF₂ ends, before relaxing and in one cell of its face, in SrF₂, SrF₂ at 2.0 Å", "CuAu₃ ends, before relaxing and in one cell of its face, in CuAu, Au₂ at 1.4 Å, CuAu at 2.8 Å"], "other_endings": ["in the same DFT with CuAu₃ ending in Au₂, CuAu at 1.4 Å, Au₂ at 2.8 Å, which ranks 0.21 J/m² behind: electron barrier 3.67 eV, hole barrier 5.40 eV, dipole +1.77 eV and work of separation 0.66 J/m², with a bare work function of 4.96 eV for CuAu₃ and Au–F nearest across (its joined cell's furthest atom, of Au, moved 0.13 Å)", "in the same DFT with CuAu₃ ending in Au, CuAu at 1.4 Å, Au₂ at 2.8 Å (the cut goes through a plane of Au₂, and leaves it partly filled, with Au), which ranks 0.30 J/m² behind: electron barrier 3.80 eV, hole barrier 5.27 eV, dipole +1.44 eV and work of separation 0.71 J/m², with a bare work function of 4.76 eV for CuAu₃ and Au–F nearest across (its joined cell's furthest atom, of Au, moved 0.36 Å)"], "bonding": "shortest distance across 2.09 Å (Cu–F, the film's atom first); contacts within 1.17 times their covalent radii and 0.7 Å of both atoms' shortest: Cu–F 4.2 per nm² at 2.09 Å, Au–Sr 4.2 per nm² at 3.38 Å", "structure": {"cell_A": [[4.083, 0.0, 0.0], [0.0, 5.774, 0.0], [0.0, 0.0, 44.8]], "symbols": "Sr F F Sr F F Sr F F Sr F F Sr F F Sr F F Sr F F Sr F F Sr F F Au Au Cu Au Au Au Cu Au Au Au Cu Au Au Au Cu Au Au Au Cu Au", "substrate_atoms": 27, "positions_from_the_learned_potential_A": [[4.08, 5.77, 7.14], [2.04, 1.35, 7.01], [2.04, 4.42, 7.01], [2.04, 2.89, 8.97], [0.0, 4.33, 9.05], [0.0, 1.45, 9.05], [4.08, 0.0, 11.09], [2.04, 1.45, 11.06], [2.04, 4.33, 11.06], [2.04, 2.89, 13.11], [0.0, 4.33, 13.11], [0.0, 1.44, 13.11], [0.0, 0.0, 15.15], [2.04, 1.44, 15.15], [2.04, 4.33, 15.15], [2.04, 2.89, 17.2], [0.0, 4.33, 17.2], [0.0, 1.44, 17.2], [0.0, 0.0, 19.21], [2.04, 1.45, 19.27], [2.04, 4.33, 19.25], [2.05, 2.91, 21.29], [0.01, 4.34, 21.26], [0.01, 1.45, 21.33], [0.01, 0.0, 23.24], [2.05, 1.48, 23.5], [2.05, 4.48, 23.15], [0.03, 2.88, 37.79], [0.03, 0.14, 37.79], [2.07, 1.51, 36.57], [2.07, 4.39, 36.54], [0.02, 0.05, 35.05], [0.02, 2.97, 35.05], [2.07, 4.4, 33.71], [2.07, 1.51, 33.71], [0.02, 2.95, 32.31], [0.02, 0.06, 32.31], [2.07, 1.51, 30.92], [2.07, 4.39, 30.92], [0.02, 0.05, 29.53], [0.02, 2.94, 29.55], [2.05, 4.39, 28.26], [2.07, 1.5, 28.18], [0.02, 2.92, 26.7], [0.02, 0.14, 26.64], [2.06, 1.58, 25.56], [2.07, 4.39, 25.7]], "relaxed_positions_A": [[4.08, 5.77, 7.14], [2.04, 1.35, 7.01], [2.04, 4.42, 7.01], [2.04, 2.89, 8.97], [0.0, 4.33, 9.05], [0.0, 1.45, 9.05], [4.08, 0.0, 11.09], [2.04, 1.45, 11.06], [2.04, 4.33, 11.06], [2.04, 2.89, 13.11], [0.0, 4.33, 13.11], [0.0, 1.44, 13.11], [0.0, 0.0, 15.15], [2.04, 1.44, 15.15], [2.04, 4.33, 15.15], [2.04, 2.89, 17.2], [0.0, 4.33, 17.2], [0.0, 1.44, 17.2], [0.0, -0.0, 19.22], [2.04, 1.44, 19.25], [2.04, 4.33, 19.23], [2.05, 2.89, 21.3], [0.0, 4.32, 21.23], [0.0, 1.44, 21.3], [0.01, 0.0, 23.24], [2.05, 1.49, 23.46], [2.05, 4.5, 23.09], [0.02, 2.89, 37.78], [0.02, 0.15, 37.78], [2.06, 1.53, 36.55], [2.06, 4.41, 36.53], [0.02, 0.06, 35.04], [0.01, 2.98, 35.04], [2.06, 4.41, 33.7], [2.06, 1.52, 33.7], [0.02, 2.96, 32.3], [0.02, 0.08, 32.3], [2.06, 1.52, 30.91], [2.06, 4.41, 30.91], [0.01, 0.07, 29.51], [0.01, 2.96, 29.52], [2.05, 4.41, 28.26], [2.06, 1.52, 28.15], [0.01, 2.94, 26.67], [0.01, 0.17, 26.62], [2.06, 1.61, 25.55], [2.06, 4.42, 25.7]], "largest_force_eV_per_A": 0.025}, "run_times": ["structure search with the learned potential PET-MAD and D3 (47 atoms): 140 s on 16 vCPUs (AMD EPYC).", "r²SCAN+rVV10 potentials and edges of a bulk crystal in our DFT code (3 atoms): 8 s on 16 vCPUs (Intel Xeon).", "HSE06 band edges of a bulk crystal in our DFT code (3 atoms): 9 s on 16 vCPUs (Intel Xeon).", "r²SCAN+rVV10 relaxation of a slab in our DFT code, 7 runs (20 to 47 atoms): 28 to 367 s each on 16 vCPUs (AMD EPYC, Intel Xeon).", "r²SCAN+rVV10 single point of a slab in our DFT code, 7 runs (20 to 47 atoms): 28 to 139 s each on 16 vCPUs (AMD EPYC)."]}